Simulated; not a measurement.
{"formula": "FeNi2Pt6", "space_group": "Fmmm", "property": "plasma frequency and Fermi velocity", "method": {"name": "r²SCAN", "program": "The DFT code and BoltzTraP2 26.3.1", "known_error": "In our tests on 28 metals, its plasma frequencies missed the measured ones by 13% in the median and were mostly too high, most of all in the magnets Fe and FeSn, at 1.7 and 2.6 times the measured."}, "notes": ["BoltzTraP2 interpolated the bands from 790 irreducible k-points. The sums over the Fermi surface are at 300 K, without spin–orbit coupling. The plasma frequency is Drude's, unscreened. All electrons are taken to have one mean free path λ, which isn't calculated. Correlations that make electrons heavier are left out.", "These are the figures of the magnetic order that is given, and can change much with that order.", "The remaining notes are on the crystal's structure and ground state.", "r²SCAN can give a metal moments that are too large, or that the real one lacks, and can choose the wrong order."], "caution": "The crystal's structure or ground state is in some doubt; see the notes after the results.", "values": {"plasma_frequency_eV": 6.49, "rms_fermi_velocity_1e5_m_per_s": 6.46, "resistivity_times_mean_free_path_1e-16_ohm_m2": 8.53, "lowest_plasma_frequency_eV": 5.79, "highest_plasma_frequency_eV": 6.85, "resistivity_times_mean_free_path_along_best_axis_1e-16_ohm_m2": 7.6, "resistivity_times_mean_free_path_along_worst_axis_1e-16_ohm_m2": 10.8, "spin_polarisation_of_current_percent": 38}, "structure": {"cell": {"a": 3.877, "b": 11.203, "c": 11.614}, "sites": [["Fe", "4a", 0, 0, 0], ["Ni", "8i", 0, 0, 0.3339], ["Pt", "8h", 0, 0.3435, 0], ["Pt", "16m", 0, 0.1567, 0.1668]], "relaxed_in": "r²SCAN", "starting_structure": "a guess, made by putting other elements into another crystal's structure, and relaxing or resizing it with learned potentials"}, "ground_state": {"method": "r²SCAN", "program": "dft", "energy_above_hull_meV_per_atom": 0, "magnetic_order": "ferromagnetic"}, "notes_on_the_results": {"notes": ["The plasma frequency is 6.85 eV along c, 6.77 along a and 5.79 along b, with a root mean square of 6.49.", "The resistivity times λ is 7.60 × 10⁻¹⁶ Ω m² along c, 7.83 along a and 10.8 along b, with a harmonic mean of 8.53.", "The mean plasma frequency is 5.39 eV for the majority spin and 3.61 eV for the minority spin, which add in squares. In these sums the two spins have 0.17 and 0.37 states per eV and atom, with root-mean-square velocities of 9.57 and 4.34 × 10⁵ m/s. With one relaxation time, the current's spin polarisation is 38%, in favour of the majority spin.", "The remaining notes are on the crystal's structure and ground state.", "Learned potentials relaxed some other structures of this formula and put them higher, and DFT didn't calculate them, so one may still be lower."]}, "run_times": {"this_property": ["r²SCAN single point with band energies, 6 runs (9 atoms, 648 k-points, spin-polarised): from 23 s (bands at 121 k-points) to 35 s (bands at 259 k-points) on 16 vCPUs (AMD EPYC), summing to 3.0 min.", "BoltzTraP2, band interpolation and Boltzmann transport, 3 runs (9 atoms, 14 bands): from 22 s (259 irreducible k-points) to 27 s (121 irreducible k-points) on 4 vCPUs (AMD EPYC), summing to 75 s.", "Together these used 52 vCPU-minutes."]}}